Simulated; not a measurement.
{"formula": "Li6PoO6", "space_group": "R-3m", "property": "orbital make-up of the electronic states", "method": {"name": "r²SCAN, with Löwdin's projections of the states", "program": "our DFT code", "known_error": "In our tests on 61 crystals, our DFT code and VASP agreed within 0.05 eV on a centre and 1 point on a share nine times in ten, but another choice of orbitals often changes a share by 10 to 60% of itself, and typically moves a centre by 0.1 eV, or by 0.3 for an early metal's d and 0.7 for a metal's p."}, "notes": ["Our DFT code projects the states on free atoms' orbitals, made orthogonal by Löwdin's method, and our own script averages over energy, so counts and shares are approximate.", "A shell's centre is the mean energy of the middle 80% of its filled states, over all its element's atoms, and its marks are the means around their 10% and 90% points. Its count includes its share of the bonds, so a formally empty shell has one too.", "What a shell has below the lowest energy that is counted, as in the 2s bands of N, O and F, is left out, so its count can be short.", "Energies are from the valence-band top, and states are counted down to −12 eV. A shell may have gaps between its marks, so its centre is a mean and needn't be a level. Weight in a distant band can pull a mark far out, and the centre too.", "The shares of the highest filled and the lowest empty state are means over any states that are degenerate with them. Those within 0.3 eV can differ, since a flatter band nearby can outweigh that state.", "These states are calculated without spin–orbit coupling, which would split Po 6p.", "The remaining notes are on the crystal's structure and ground state.", "Nearly all the compounds of Po from which the hull is built are copies of like elements' compounds, so a missing competing phase is likelier than usual."], "caution": "Some of these results are doubtful; see the notes after them.", "values": {"filled_shells": {"Po 6p": {"electrons_per_atom": 1.3, "centre_eV": -4.19, "lower_mark_eV": -4.5, "upper_mark_eV": -3.8}, "O 2p": {"electrons_per_atom": 5.2, "centre_eV": -1.54, "lower_mark_eV": -4.0, "upper_mark_eV": -0.5}}, "shares_within_0.3_eV_of_the_valence_band_top_percent": {"O 2p": 98, "the rest": 2}, "shares_within_0.3_eV_of_the_conduction_band_bottom_percent": {"O 2p": 60, "the rest": 40}, "shares_of_the_highest_filled_state_percent": {"O 2p": 99, "the rest": 1}, "shares_of_the_lowest_empty_state_percent": {"O 2p": 57, "the rest": 43}}, "structure": {"cell": {"a": 8.279, "c": 7.314}, "sites": [["Li", "18f", 0.3527, 0, 0], ["Po", "3a", 0, 0, 0], ["O", "18h", 0.1217, 0.8783, 0.1484]], "relaxed_in": "r²SCAN", "starting_structure": "a guess, made by putting other elements into another crystal's structure, with its cell estimated from like compounds, by learned potentials and a fit to DFT's volumes"}, "ground_state": {"method": "r²SCAN", "program": "our DFT code", "energy_above_hull_meV_per_atom": 0, "magnetic_order": "none"}, "notes_on_the_results": {"notes": ["The rest of the states lies in shells that aren't named, such as most elements' outer s, or in no orbital, as between the atoms. At the conduction-band bottom it is so large that the named shells are a poor description. Most metals' empty p shells aren't projected on, so their neighbours' counts and shares take in part of that weight.", "The remaining notes are on the crystal's structure and ground state.", "An estimate puts this formula's other structure higher. It rests on a stored DFT result in our DFT code's r²SCAN.", "Spin–orbit coupling narrows the gap in r²SCAN little, if at all. In our tests on such compounds of Pb, Bi or Po, that gap was typically 20 to 30% narrower than HSE06's, which may itself be too wide."]}, "run_times": {"this_property": ["Our DFT code, r²SCAN single point with density of states (13 atoms, 5×5×5 k-mesh, 11×11×11 k-mesh for the density of states): 7 s on 16 vCPUs (AMD EPYC)."]}}